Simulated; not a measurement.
{"series": "Thermal ALD from Ni(PF3)4 and SiH2Cl2", "what_changes": "the film or its face", "about": "These values are gathered from the members' own records, and the series may have further members that aren't given here. A pair of members is compared in the methods that have both. The methods disagree on it if two put it in opposite orders, each by more than any stated margin, and it's otherwise too close to tell if one is within that margin. Signs are counted likewise. A percentage is null where the mean size is within the margin. Agreement between methods doesn't show that they're right.", "quantities": [{"quantity": "the width of the film's window of self-limited growth up to 400 °C, in K (25 for each temperature in it)", "methods_and_checks": ["Our own mean-field simulations of thermal ALD on one face of the film, every 25 °C from 50 to 650 °C, with rate constants from plane-wave DFT: rev-vdW-DF2's structures and vibrations, and each functional's single points. Doses are 10 Pa of the precursor for 2 s and 100 Pa of each co-reactant for 10 s. optB88-vdW is close kin to rev-vdW-DF2, and RPBE has no dispersion, which can give a molecule a false barrier to landing. The model has only the film's own surface and buries free carbon only where a quantity says so, so it can miss the decomposition that ends a real window. It assumes that by-products never return, so that an uphill cycle can run, that a dose of Si or B limits itself, and that just one layer of a compound film can react in a cycle, and mixes freely. It also assumes that H and a co-reactant's own species don't crowd the precursor's, though in DFT's layers they do. Many windows rest on that, so a note gives rev-vdW-DF2's value with shared crowding where it differs. Each cycle has its own list of steps, whose choice can change a carbon-bearing precursor's growth hundreds of times, and decide whether there is any. A full layer can jam, since a step's products need their whole size in it, which can give a false lack of growth. Growth can be very sensitive to those sizes: making one residue 7% smaller cut one cycle's a hundredfold, and giving fragments that differ only in H their own sizes, in place of one, moved some onsets by over 200 K, in several functionals alike. Growth counts as the film's where it's near its composition, the precursor doesn't go on depositing with its residues, and no one foreign solid stays favoured, with over one atom a nm² of its foreign elements on the face, through all the doses (in unlimited growth, the precursor's) of the last cycle, or of most of the last ones where they swing. One usually is after some dose, so a real film may be impure. Growth doesn't count as self-limited where a longer dose of the precursor, or of a co-reactant with Al or Zn, was found to raise the deposit steeply, to several layers. All four functionals put every checked deposition from a halide, a carbonyl or RuO4 too far uphill, by about half of its enthalpy's mean size, so a lack of growth, or etching, may be false even where they agree. This model missed our pass mark against published processes (70% of each outcome right, and temperatures within 50 K, better than guessing their median and 75% in order). So did an earlier version, whose cases guided its changes. It ran at its own doses, on flat faces, and is fitted to no case, but wasn't built blind to any. Growth counted, self-limited or not, at any temperature that the paper tried, unless one foreign solid stayed favoured. The figures are rev-vdW-DF2's. Its new cases are too few for a pass. Of 6 processes that grew the metal, it grew it in 3, but all of those are just old cases with one more dose. In 6 that grew an oxide or a nitride, it grew no metal, but nothing else either. For 7 precursors, its temperatures of decomposition were a mean 219 K from the published ones (42% of the absolute temperature; +162 K with its sign), or 120 K (23%; +40 K) if their carbon can become graphite, against 85 K for guessing their median. Many of the published ones are only upper bounds, and one is disputed. On the old cases, which are no test of the changes, it grew the metal in 19 of the 24 that did (RPBE in 4, and rev-vdW-DF2 in 2 if every adsorbate crowds every other), and wrongly in 3 of the 11 that didn't. It was off by 78 K (16%; +58 K) in 18 lowest reported temperatures of growth, against 47 K for guessing, and by 267 K (50%; +255 K) in 8 of decomposition, or 126 K (24%; +37 K) with graphite, against 86 K. Temperatures outside 50 to 650 °C count as those ends, and without graphite 9 of the 15 precursors didn't decompose below 650 °C. Most of the processes that grew the metal burn the ligands of Ru, Rh or Ir, and none confirms the model's growth from a chloride, or of a silicide or an aluminide. The model also missed our pass mark on published processes for Co, Cu, Ni, Pt, W and four nitrides, with no silicide or aluminide among them. They were listed beforehand, but the model was then changed after runs on closely related cycles, and a few weren't calculated. In rev-vdW-DF2 it grew the metal in 13 of 15 that did (7 if every adsorbate crowds every other, and 4 in RPBE), though two of those were only a Cu precursor's own decomposition. The count stayed at 13 until more of nitrogen's steps were added, which made it 14, but that came after these results had been seen, so the gain is no test. It grew the metal in just 2 of 12 more that had been set aside as poorer tests. It grew a conducting nitride in 2 of 10 that did, and only from 450 °C. Of 28 that gave an oxide, another nitride or nothing, it wrongly grew the conductor in 11 (4 with that crowding), and nothing in 14. With O₂ or O₃ as the only co-reactant, all 12 processes of Co, Cu, Ni and W really gave oxides, but it gave the metal in 7. It was off by a mean 122 K (23% of the absolute temperature; +89 K with its sign) in 11 lowest reported temperatures of growth, most of all on the nitrides, against 79 K for guessing their median. In 11 temperatures of decomposition, many only bounds and none on Cu or Ni, it was off by 264 K (51%; +264 K), or 135 K (26%; +84 K) with graphite, against 66 K. Those figures count as 650 °C the 2 that didn't grow below that, and the 7 that didn't decompose (1 with graphite)."], "members": [{"member": "NiSi(010)", "rev-vdW-DF2": 0.0, "r²SCAN+rVV10": 0.0, "optB88-vdW": 0.0, "RPBE": 0.0}, {"member": "NiSi(111)", "rev-vdW-DF2": 0.0, "r²SCAN+rVV10": 0.0, "optB88-vdW": 0.0, "RPBE": 0.0}, {"member": "NiSi₂(111)", "rev-vdW-DF2": 0.0, "r²SCAN+rVV10": 0.0, "optB88-vdW": 0.0, "RPBE": 0.0}, {"member": "δ-Ni₂Si(100)", "note": "Any metal from the precursor by itself grows at this compound face's rates, though it would soon cover the face, so such growth may be false. Growth counts as self-limited at 125 °C in optB88-vdW, though it's unlimited at a lower temperature. Only thresholds tell the two apart, so it may still rise in step with the dose.", "rev-vdW-DF2": 0.0, "r²SCAN+rVV10": 0.0, "optB88-vdW": 0.0, "RPBE": 0.0}], "agreement": {"margin": 25.0, "all methods but RPBE": {"on_each_member's_sign": {"agree": 0, "disagree": 0, "too_close_to_tell": 4}, "on_each_pair's_order": {"agree": 0, "disagree": 0, "too_close_to_tell": 6}}, "all methods": {"on_each_member's_sign": {"agree": 0, "disagree": 0, "too_close_to_tell": 4}, "on_each_pair's_order": {"agree": 0, "disagree": 0, "too_close_to_tell": 6}}, "r²SCAN+rVV10 against rev-vdW-DF2": {"on_each_member's_sign": {"agree": 0, "disagree": 0, "too_close_to_tell": 4}, "on_each_pair's_order": {"agree": 0, "disagree": 0, "too_close_to_tell": 6}, "mean_difference": 0.0, "mean_absolute_difference_as_percent_of_the_mean_size": null, "mean_absolute_difference_in_changes_between_members_as_percent_of_their_mean_size": null}, "optB88-vdW against rev-vdW-DF2": {"on_each_member's_sign": {"agree": 0, "disagree": 0, "too_close_to_tell": 4}, "on_each_pair's_order": {"agree": 0, "disagree": 0, "too_close_to_tell": 6}, "mean_difference": 0.0, "mean_absolute_difference_as_percent_of_the_mean_size": null, "mean_absolute_difference_in_changes_between_members_as_percent_of_their_mean_size": null}, "RPBE against rev-vdW-DF2": {"on_each_member's_sign": {"agree": 0, "disagree": 0, "too_close_to_tell": 4}, "on_each_pair's_order": {"agree": 0, "disagree": 0, "too_close_to_tell": 6}, "mean_difference": 0.0, "mean_absolute_difference_as_percent_of_the_mean_size": null, "mean_absolute_difference_in_changes_between_members_as_percent_of_their_mean_size": null}}}]}